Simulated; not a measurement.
{"formula": "Ca2GeTe4", "space_group": "Pnma", "property": "band gap", "method": {"name": "HSE06, without phonons or spin–orbit coupling, but for the values that name the coupling", "program": "dft", "known_error": "In our tests on 150 semiconductors to which it gave 1 to 4 eV, HSE06 missed the measured gap by 0.3 eV on average, and was up to about 1 eV too narrow in ionic ones."}, "notes": ["HSE06's band edges were sought on its k-mesh, at points where the ground state's bands lie at or near their edges, and where its own levels pointed to a narrower gap. So a place that symmetry doesn't fix is usually taken from those bands, and is only rough.", "The change that spin–orbit coupling makes to the gap is from HSE06 made self-consistent with it.", "HSE06's band edges weren't searched for again with the coupling, so its gap with that may really be narrower.", "In our tests on 16 gaps under 4 eV, HSE06 with the coupling was 0.2 eV narrower than measured on average, and it can be 1 eV narrower in an ionic crystal.", "Coordinates of k are in the reciprocal axes of the conventional cell."], "caution": "The crystal's structure or ground state is in some doubt; see the notes after the results.", "values": {"band_gap_eV": 1.53, "gap_type": "indirect", "valence_top_at": "Γ", "conduction_bottom_at": "near k = (0, 0, 0.3)", "least_direct_gap_eV": 1.65, "least_direct_gap_at": "Γ", "band_gap_with_spin_orbit_eV": 1.26, "least_direct_gap_with_spin_orbit_eV": 1.37}, "structure": {"cell": {"a": 15.201, "b": 9.173, "c": 7.169}, "sites": [["Ca", "4a", 0, 0, 0], ["Ca", "4c", 0.2287, 0.25, 0.4754], ["Ge", "4c", 0.4093, 0.25, 0.898], ["Te", "4c", 0.0672, 0.25, 0.7409], ["Te", "4c", 0.4087, 0.25, 0.2561], ["Te", "8d", 0.1732, 0.5308, 0.2468]], "relaxed_in": "r²SCAN+rVV10", "starting_structure": "a guess, made by putting other elements into another crystal's structure, and relaxing or resizing it with learned potentials"}, "ground_state": {"method": "r²SCAN+rVV10", "program": "dft", "energy_above_hull_meV_per_atom": 66, "band_gap_eV": 1.06, "band_gap_with_spin_orbit_eV": 0.82, "magnetic_order": "none"}, "notes_on_the_results": {"notes": ["At their nearest, the two edges' k-points lie 0.26 Å⁻¹ apart.", "The remaining notes are on the crystal's structure and ground state.", "The ground state's band edges weren't searched for again with spin–orbit coupling, so its gap with that may be too wide."]}, "run_times": {"this_property": ["HSE06 single point with band energies, 2 runs (28 atoms): 12 s (4 k-points, bands at 1 k-point) and 49 s (8 k-points, bands at 6 k-points) on 32 vCPUs (AMD EPYC).", "HSE06+SOC single point with band energies (28 atoms, 4 k-points, bands at 1 k-point): 1.9 min on 32 vCPUs (AMD EPYC).", "Together these used 94 vCPU-minutes."]}}